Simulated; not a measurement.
{"material": "amorphous Si₉₃Y₇ oxynitride with 23% N", "family": "silicate, aluminate and oxynitride glasses", "design": {"Al": 0, "Mg": 0, "Sr": 0, "La": 0, "Y": 7, "Sc": 0, "Ta": 0, "Ti": 0, "nitrogen": 23}, "nominal_atomic_percent": {"Si": 33.67, "Y": 2.53, "O": 49.12, "N": 14.67}, "method": "One small cell of this glass, which a learned potential quenched from the melt. r²SCAN in the DFT code relaxed the atoms without spin, in a cell whose volume the potential had set, and HSE06 was run on the result. A gap lies between a cell's highest filled and lowest empty levels at Γ, so tail and defect states count. The formation energy is from the elements' crystals and O₂ and N₂ molecules, with no correction. The quench is many orders of magnitude faster than any real melt's, and the glass has no hydrogen or pores, so a deposited film may be denser or lighter. This composition may crystallise, unmix or lose nitrogen when it is really melted.", "check_against_measurements": "None of these values has been checked against measurements.", "atoms_in_the_cell": {"N": 12, "O": 41, "Si": 28, "Y": 2}, "shows_crystalline_order": false, "formation_energy_ev_per_atom": -2.418, "r2scan_gap_ev": 3.978, "hse06_gap_ev": 4.925, "relaxation": {"converged": true, "steps": 7, "energy_change_ev": -0.138, "largest_force_left_ev_per_angstrom": 0.036}, "structure_from_the_learned_potential": {"cubic_cell_side_angstrom": 10.411, "positions_angstrom": {"N": [[0.234, 7.354, 4.724], [6.804, 2.893, 3.667], [6.528, 0.511, 5.234], [2.149, 10.14, 3.684], [1.946, 7.288, 2.325], [1.702, 9.029, 9.492], [7.771, 7.459, 4.267], [3.794, 5.873, 0.333], [6.911, 3.117, 6.573], [7.728, 0.689, 7.624], [7.74, 5.011, 2.799], [6.124, 4.046, 1.007]], "O": [[3.343, 0.553, 6.1], [2.352, 8.621, 5.98], [4.315, 1.331, 3.467], [1.902, 2.315, 2.326], [1.388, 4.9, 3.656], [6.396, 10.384, 2.628], [2.41, 6.078, 5.677], [7.496, 2.871, 9.198], [8.854, 9.333, 5.861], [7.656, 7.726, 8.951], [1.099, 6.511, 10.108], [0.625, 7.322, 7.457], [4.416, 8.467, 9.749], [7.801, 1.874, 1.143], [3.24, 9.514, 1.32], [1.299, 1.878, 7.151], [9.349, 3.963, 7.504], [3.601, 3.271, 6.553], [2.243, 2.368, 4.696], [7.451, 5.927, 6.999], [0.663, 9.727, 1.525], [9.967, 6.182, 2.284], [7.916, 7.07, 0.971], [8.402, 4.774, 5.06], [2.934, 6.891, 8.382], [9.9, 3.377, 2.796], [5.465, 1.056, 0.462], [6.542, 8.547, 6.848], [8.801, 2.245, 4.83], [5.46, 6.48, 8.445], [4.555, 9.307, 4.451], [3.832, 3.101, 10.361], [8.71, 4.46, 0.467], [5.244, 1.892, 8.402], [5.785, 5.336, 4.224], [7.41, 9.666, 0.424], [9.658, 8.638, 10.086], [10.359, 0.811, 9.775], [4.319, 4.233, 2.539], [1.591, 4.61, 1.251], [3.344, 0.615, 9.563]], "Si": [[7.366, 9.943, 6.454], [1.478, 7.466, 8.841], [9.096, 8.056, 4.93], [1.057, 3.715, 2.499], [4.209, 6.883, 9.365], [8.614, 5.723, 1.514], [5.448, 0.172, 3.922], [6.778, 2.055, 7.94], [4.475, 1.717, 9.795], [4.451, 4.319, 0.832], [1.446, 7.287, 6.024], [2.632, 2.027, 6.309], [7.353, 5.904, 4.231], [6.81, 0.552, 1.179], [2.657, 1.385, 3.439], [0.36, 9.786, 10.309], [7.529, 3.307, 0.347], [0.777, 6.459, 3.315], [3.094, 9.708, 5.094], [7.158, 2.104, 5.153], [8.532, 3.489, 3.709], [2.13, 6.124, 0.907], [6.061, 4.188, 2.81], [1.978, 9.098, 2.27], [8.122, 8.318, 10.35], [6.749, 7.197, 7.764], [8.067, 4.422, 6.705], [3.217, 9.519, 10.095]], "Y": [[9.816, 1.87, 8.01], [3.52, 4.546, 4.855]]}}, "structure_relaxed_by_dft": {"cubic_cell_side_angstrom": 10.411, "positions_angstrom": {"N": [[0.23, 7.355, 4.745], [6.823, 2.903, 3.653], [6.513, 0.53, 5.243], [2.16, 10.12, 3.681], [1.921, 7.272, 2.329], [1.702, 9.03, 9.506], [7.748, 7.465, 4.303], [3.764, 5.861, 0.307], [6.891, 3.138, 6.565], [7.756, 0.716, 7.618], [7.72, 5.016, 2.788], [6.123, 4.052, 0.978]], "O": [[3.383, 0.546, 6.05], [2.381, 8.6, 5.962], [4.298, 1.307, 3.461], [1.907, 2.322, 2.33], [1.377, 4.898, 3.688], [6.428, 10.407, 2.636], [2.385, 6.057, 5.742], [7.508, 2.91, 9.169], [8.857, 9.347, 5.873], [7.621, 7.725, 8.96], [1.088, 6.512, 10.11], [0.611, 7.357, 7.461], [4.412, 8.455, 9.719], [7.814, 1.88, 1.109], [3.235, 9.479, 1.312], [1.348, 1.823, 7.177], [9.356, 3.996, 7.472], [3.619, 3.25, 6.539], [2.232, 2.365, 4.706], [7.45, 5.951, 6.979], [0.654, 9.688, 1.528], [9.962, 6.162, 2.304], [7.954, 7.077, 0.978], [8.389, 4.775, 5.047], [2.905, 6.893, 8.369], [9.898, 3.391, 2.823], [5.476, 1.066, 0.474], [6.534, 8.557, 6.845], [8.797, 2.263, 4.863], [5.441, 6.462, 8.411], [4.584, 9.286, 4.424], [3.831, 3.099, 10.351], [8.716, 4.461, 0.471], [5.251, 1.885, 8.402], [5.776, 5.343, 4.212], [7.42, 9.672, 0.42], [9.662, 8.631, 10.051], [10.362, 0.818, 9.811], [4.328, 4.23, 2.529], [1.576, 4.602, 1.264], [3.349, 0.61, 9.563]], "Si": [[7.355, 9.965, 6.46], [1.464, 7.477, 8.849], [9.084, 8.045, 4.963], [1.051, 3.711, 2.526], [4.193, 6.877, 9.336], [8.615, 5.716, 1.523], [5.456, 0.172, 3.913], [6.782, 2.072, 7.933], [4.481, 1.713, 9.801], [4.445, 4.318, 0.824], [1.448, 7.287, 6.046], [2.648, 1.997, 6.304], [7.339, 5.903, 4.223], [6.829, 0.559, 1.177], [2.64, 1.379, 3.455], [0.353, 9.79, 10.317], [7.528, 3.316, 0.324], [0.765, 6.449, 3.334], [3.129, 9.685, 5.077], [7.156, 2.122, 5.16], [8.522, 3.489, 3.733], [2.105, 6.113, 0.905], [6.068, 4.192, 2.781], [1.975, 9.09, 2.267], [8.129, 8.314, 10.345], [6.738, 7.203, 7.754], [8.059, 4.432, 6.708], [3.225, 9.509, 10.089]], "Y": [[9.865, 1.907, 8.029], [3.531, 4.558, 4.903]]}}, "run_times": ["a learned potential's quench at 7 K/ps in LAMMPS, 4 melts to a run, 4 runs (398 to 401 atoms): 3,769 to 5,659 s each on 4 vCPUs (AMD EPYC).", "a learned potential's quench of 6 small cells in LAMMPS (80 atoms): 192 s on 4 vCPUs (AMD EPYC).", "r²SCAN relaxation, 6 runs (80 to 83 atoms): 18 to 66 s each on 16 vCPUs (AMD EPYC, Intel Xeon).", "r²SCAN single point, 6 runs (80 to 83 atoms): 9 to 16 s each on 16 vCPUs (Intel Xeon).", "HSE06 single point, 6 runs (80 to 83 atoms): 23 to 30 s each on 16 vCPUs (Intel Xeon)."]}